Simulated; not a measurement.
{"formula": "K8BaSe6", "space_group": "I-42m", "property": "orbital make-up of the electronic states", "method": {"name": "r²SCAN+rVV10, with Löwdin's projections of the states", "program": "our DFT code", "known_error": "In our tests on 61 crystals, our DFT code and VASP agreed within 0.05 eV on a centre and 1 point on a share nine times in ten, but another choice of orbitals often changes a share by 10 to 60% of itself, and typically moves a centre by 0.1 eV, or by 0.3 for an early metal's d and 0.7 for a metal's p."}, "notes": ["Our DFT code projects the states on free atoms' orbitals, made orthogonal by Löwdin's method, and our own script averages over energy, so counts and shares are approximate.", "A shell's centre is the mean energy of the middle 80% of its filled states, over all its element's atoms, and its marks are the means around their 10% and 90% points. Its count includes its share of the bonds, so a formally empty shell has one too.", "Energies are from the Fermi level, and states are counted down to −17 eV. A shell may have gaps between its marks, so its centre is a mean and needn't be a level. Weight in a distant band can pull a mark far out, and the centre too.", "Densities of states are of both spins, and are converged to about 5%, except beside narrow peaks and in dips. Those at the Fermi level are averaged over about 0.1 eV, so beside a steep edge they take in its tail.", "The empty d shell of K isn't projected on, though those of Ca, Sr and Ba are. So the other atoms' figures take in part of that weight, and can read up to about a fifth higher than they would beside one of those three.", "The rest of the states lies in shells that aren't named, such as most elements' outer s, or in no orbital, as between the atoms. Most metals' empty p shells aren't projected on, so their neighbours' counts and shares take in part of that weight.", "The empty d shell of Ba is projected on for the shares, and not for the counts.", "The d shell of Ba is wide enough to take in part of the neighbours' states, so its weight at the Fermi level can be too high.", "These states are calculated without spin–orbit coupling, which would split Ba 5p and Se 4p."], "caution": "Some of these results are doubtful; see the notes after them.", "structure": {"cell": {"a": 12.957, "c": 5.593}, "sites": [["K", "16j", 0.0898, 0.2797, 0.2612], ["Ba", "2a", 0, 0, 0], ["Se", "4c", 0, 0.5, 0], ["Se", "8i", 0.1552, 0.1552, 0.7586]], "relaxed_in": "r²SCAN+rVV10", "starting_structure": "a guess, made by putting other elements into a structure that a learned potential had relaxed, and scaling its cell"}, "values": {"filled_shells": {"K 3p": {"electrons_per_atom": 6.0, "centre_eV": -13.56, "lower_mark_eV": -13.8, "upper_mark_eV": -13.4}, "Ba 5p": {"electrons_per_atom": 6.0, "centre_eV": -12.31, "lower_mark_eV": -12.4, "upper_mark_eV": -11.1}, "Se 4p": {"electrons_per_atom": 5.2, "centre_eV": -0.88, "lower_mark_eV": -2.6, "upper_mark_eV": -0.2}}, "states_at_the_fermi_level_per_eV_per_atom": 0.24, "mean_states_per_eV_per_atom_in_ranges_from_the_fermi_level": {"−1.5 to 0 eV": 1.23, "−0.3 to 0 eV": 1.03, "0 to 0.3 eV": 0.073, "0 to 1.5 eV": 0.032}, "shares_at_the_fermi_level_percent": {"Se 4p": 93, "Ba 5d": 3, "the rest": 4}, "states_at_the_fermi_level_per_eV_per_atom_of_its_element": {"Ba 5d": 0.099, "Se 4p": 0.57}}, "ground_state": {"method": "r²SCAN+rVV10", "program": "our DFT code", "energy_above_hull_meV_per_atom": 27, "magnetic_order": "none"}, "notes_on_the_results": {"notes": ["Averaged over about 0.1 eV, the curve that gives the ranges' means has 0.468 at its own Fermi level, so the figures at the Fermi level depend much on how the states are smeared and sampled.", "Within 1.5 eV of the Fermi level the density of states, per eV and atom and averaged over about 0.1 eV, is highest (2.06) at −0.50 eV. It stays above half of that from −1.13 to −0.18 eV. Within 1.5 eV of the Fermi level it is lowest (0.020) at +1.05 eV."]}, "run_times": {"this_property": ["Our DFT code, r²SCAN+rVV10 single point with density of states, 2 runs (15 atoms, 7×7×7 k-mesh, 13×13×13 k-mesh for the density of states): 3.3 to 4.6 min each on 16 vCPUs (Intel Xeon).", "Of these, the runs added for the analysis of the shells (methods run: r²SCAN+rVV10) used 74 vCPU-minutes.", "Of these, the runs added for the analysis of the Fermi level (methods run: r²SCAN+rVV10) used 53 vCPU-minutes.", "A calculation may also rest on runs that weren't added for it."]}}